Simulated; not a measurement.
{"reaction": "SiH2(CH3)(N(CH3)2) + Al(CH3)3 → SiH(CH3)2(N(CH3)2) + AlH(CH3)2", "what": "Exchange of ligands in the gas: H on Si changes places with CH3 on the Al of Al(CH3)3.", "about": "One reaction of two uncharged molecules in the gas. The first is a precursor for atomic layer or chemical vapour deposition, a fragment of one or the product of its earlier exchanges, and the other a co-reactant, etchant, by-product or radical that it may meet. Such reactions run where doses overlap, and are only analogues of those on a surface. The reaction was listed by rule, so the same pair may react faster in another way, and its molecules may never have been made. Each is taken as a monomer, though some, such as BH3 and many of Al's, dimerise. Formulas show which atoms are joined, and no multiple bonds.", "method": {"program": "PySCF 2.15.1, in Gaussian basis sets with density fitting. Elements beyond Kr have scalar-relativistic core potentials, and lighter ones no relativity.", "search": "The learned potential OrbMol-v2 searched each molecule's shapes, conformers and spins. It sought the path from random guesses with the bonds half made, and by drawing the free molecules together, and followed each saddle down on both sides. Isomers of one complex are taken to interconvert freely.", "structures": "The lowest few forms of each molecule and the lowest path's saddles were relaxed in ωB97X-D3(BJ), in def2-TZVP with def2-SVP on C and H. So were that path's intermediates, and the reactants' complex and the deepest one where the potential binds them by over 34 kJ/mol, in one whole spin. That functional also gave the harmonic vibrations (by finite differences), the dipoles, the Mayer bond orders and the Hirshfeld charges, whose free atoms are spherical, spin-restricted Hartree–Fock ones.", "energies": "Single points on those structures in def2-TZVPD, with no counterpoise correction. ωB97M-V is the main method, and each molecule has the spin that is lowest in it. Open shells are unrestricted, and so is a singlet saddle, pair's complex or molecule with a partly filled d shell, where ωB97X-D3(BJ) finds that lower. Those states were tested for stability only in that functional, from which the others start. The d⁰ molecules of Cr, Ru and Os were tested too, unless a doubt says otherwise, but are taken as open shells only where all four functionals prefer that by 8 kJ/mol or more, since exact exchange favours it. Other singlet molecules are restricted and untested. r²SCAN has no exact exchange, and usually puts barriers too low. Spin–orbit coupling is left out, but for the levels of free O, OH and halogen atoms, which are from separate first-order PBE0 runs in our DFT code.", "CCSD(T)": "On restricted Hartree–Fock orbitals with a frozen core, in def2-TZVPP, plus MP2's change on going to def2-QZVPP. It isn't extrapolated to a complete basis. Transition metals' outer s and p shells, and the d shells of Ga to Br and In to I, are correlated in these valence bases with no counterpoise correction, which overbinds their saddles and complexes (by up to 26 kJ/mol, or 39%, in a few tests in MP2).", "thermal_terms": "Ideal gases at 1 bar, of rigid rotors with unscaled harmonic vibrations, each in one conformer. The entropy of modes under about 100 cm⁻¹ is damped by Grimme's formula. All the methods share these terms.", "rates": "Transition-state theory from the free reactants over each saddle, with Eckart's tunnelling. That is in series with their meeting, as hard spheres 5 Å across, and with the products' parting, by detailed balance with such a meeting (or for a single product, with its falling apart at kT/h). They're forward rates, in the limit of high pressure, with any complex in a steady state. An error of 10 kJ/mol changes one eightfold at 300 °C. The shared entropies' error can be tenfold too, and isn't in the spread."}, "known_errors": ["Against measurements on small molecules, ωB97M-V missed three of our five marks. Its reaction enthalpies are off by 7 kJ/mol on average (8%) in 27 cases with no transition metal, which passed, and by 20 (24%) in 14 with one, which missed. Its 16 rates of abstraction are off threefold on average, which passed. Its 12 other rates are off twentyfold, and their changes between like cases by 106%, which missed. The worst are its only two of transition metals: Ti(NMe2)4 with NH3 is ten million times too slow, for no known reason, and Fe(CO)4 with H2, which changes spin, 20,000 times too fast. Its 20 activation energies are off by 7 kJ/mol (42%), which missed. In that order CCSD(T), which lacks that Ti case, is off by 6%, 16%, elevenfold, eightfold and 21%. Four more cases have no calculated rate. Nearly all the rates are of silanes and germanes, and none is of Mo, W, Ru, Rh or Ir, nor of an exchange between centres, a silylation, an addition to an oxo or a transfer of O.", "In 47 random cases with a rate, most of them small, a separate search from other random starts gave one over ten times higher in 1 (2%), by 300,000 times, and over ten times lower in 2.", "DFT refines only the potential's lowest saddle for a stage, unless that fails. "], "molecules": {"SiH2(CH3)(N(CH3)2)": {"spin": "singlet", "reacting_bonds": ["Si–H 1.49 Å, order 0.95"], "charges_e": ["Si +0.36"], "dipole_D": 1.14, "symmetry_number": 1}, "Al(CH3)3": {"spin": "singlet", "reacting_bonds": ["Al–C 1.96 Å, order 1.05"], "dipole_D": 0.01, "symmetry_number": 6}, "SiH(CH3)2(N(CH3)2)": {"spin": "singlet", "reacting_bonds": ["Si–C 1.88 Å, order 1.12"], "charges_e": ["Si +0.39"], "dipole_D": 0.85, "symmetry_number": 1}, "AlH(CH3)2": {"spin": "singlet", "reacting_bonds": ["Al–H 1.59 Å, order 0.94"], "charges_e": ["Al +0.55"], "dipole_D": 0.75, "symmetry_number": 2}}, "reaction_enthalpy_at_298_K_kJ_mol": {"ωB97M-V": -4.1, "PW6B95-D3(BJ)": -2.2, "PBE0-D3(BJ)": -3.4, "r²SCAN-D4": -2.4, "CCSD(T)": -3.1, "range": "1.9 kJ/mol, of values near zero", "signs": "agree"}, "of_which_zero_point_kJ_mol": -0.3, "reaction_entropy_at_298_K_J_mol_K": 4.5, "ωB97M-V_reaction_free_energy_at_1_bar_kJ_mol": {"100 °C": -6.0, "200 °C": -7.0, "300 °C": -8.0, "400 °C": -9.1}, "paths": [{"whole_spin": "singlet", "tries": 176, "path": "The lowest found. A lower one may exist.", "stages": [{"saddle_between": "the reactants' complex and the products' complex, by descents on the potential, whose saddle is like this one", "imaginary_mode_cm-1": "180i", "enthalpy_over_the_free_reactants_at_298_K_kJ_mol": {"ωB97M-V": 51.0, "PW6B95-D3(BJ)": 40.9, "PBE0-D3(BJ)": 36.4, "r²SCAN-D4": 37.4, "range": "14.6 kJ/mol, 35% of their mean size", "signs": "agree"}, "of_which_zero_point_kJ_mol": 13.0, "entropy_at_298_K_J_mol_K": -193.8, "parting": ["Si–H 1.65 Å, order 0.42", "Al–C 2.06 Å, order 0.69"], "forming": ["Si–C 2.34 Å, order 0.46", "Al–H 1.68 Å, order 0.42"], "other_bonds_between_the_two": ["Si–Al 2.63 Å, order 0.25"], "charge_on_the_first_reactants_atoms_e": 0.03, "structure_Å": "C 0.00 0.00 0.00; H -0.38 -0.48 -0.91; H 0.98 0.45 -0.24; H 0.15 -0.78 0.77; Si -1.19 1.32 0.60; H -0.79 2.26 -0.69; H -2.03 0.66 1.63; N -0.67 2.65 1.58; C 0.19 3.72 1.14; H -0.26 4.71 1.36; H 0.37 3.67 0.06; H 1.18 3.68 1.65; C -1.00 2.74 2.99; H -1.70 1.94 3.27; H -1.47 3.71 3.22; H -0.10 2.64 3.62; Al -2.18 2.30 -1.63; C -2.98 4.07 -1.38; H -2.40 4.86 -1.90; H -4.01 4.11 -1.77; H -3.02 4.33 -0.31; C -1.65 1.51 -3.34; H -1.20 0.51 -3.22; H -0.92 2.13 -3.88; H -2.53 1.39 -4.01; C -3.21 0.92 -0.50; H -3.85 1.27 0.32; H -3.86 0.94 -1.41; H -2.99 -0.14 -0.37"}], "lowest_complexes_found": [{"what": "the products' complex", "enthalpy_over_the_free_reactants_at_298_K_kJ_mol": {"ωB97M-V": -114.7, "PW6B95-D3(BJ)": -111.0, "PBE0-D3(BJ)": -110.8, "r²SCAN-D4": -111.7, "range": "3.9 kJ/mol, 3% of their mean size", "signs": "agree"}, "entropy_at_298_K_J_mol_K": -207.1, "parting": ["Si–H 3.09 Å, order 0.02", "Al–C 3.54 Å, order 0.00"], "forming": ["Si–C 1.86 Å, order 1.16", "Al–H 1.62 Å, order 0.92"], "other_bonds_between_the_two": ["N–Al 2.06 Å, order 0.45"], "charge_on_the_first_reactants_atoms_e": 0.16}, {"what": "the reactants' complex", "enthalpy_over_the_free_reactants_at_298_K_kJ_mol": {"ωB97M-V": -100.7, "PW6B95-D3(BJ)": -98.2, "PBE0-D3(BJ)": -96.0, "r²SCAN-D4": -98.2, "range": "4.7 kJ/mol, 5% of their mean size", "signs": "agree"}, "entropy_at_298_K_J_mol_K": -200.4, "parting": ["Si–H 1.48 Å, order 0.97", "Al–C 1.98 Å, order 1.04"], "forming": ["Si–C 3.38 Å, order 0.03", "Al–H 3.58 Å, order 0.00"], "other_bonds_between_the_two": ["N–Al 2.07 Å, order 0.42"], "charge_on_the_first_reactants_atoms_e": 0.32}]}], "rates": {"°C": [100, 200, 300, 400], "log10_rate_constant_cm3_per_molecule_and_s": {"ωB97M-V": [-23.7, -22.0, -20.8, -20.0], "PW6B95-D3(BJ)": [-22.2, -20.9, -19.9, -19.2], "PBE0-D3(BJ)": [-21.6, -20.4, -19.5, -18.9], "r²SCAN-D4": [-21.8, -20.5, -19.6, -19.0], "range": [2.1, 1.6, 1.3, 1.1]}, "ωB97M-V_log10_chance_per_collision": [-14.2, -12.6, -11.5, -10.7], "ωB97M-V_limited_at_300_°C_by": "a saddle", "ωB97M-V_tunnelling_factor_at_the_highest_saddle": [1.0, 1.0, 1.0, 1.0]}, "run_times": ["search over shapes, conformers and spins, with the learned potential OrbMol-v2, 4 runs (10 to 19 atoms): 15 to 49 s each on 4 vCPUs (AMD EPYC).", "ωB97X-D3(BJ) relaxations and vibrations, and single points in four functionals, in PySCF, 2 runs (16 to 19 atoms): 295 to 431 s each on 8 vCPUs (AMD EPYC).", "ωB97X-D3(BJ) relaxations and vibrations, and single points in four functionals, in PySCF, 2 runs (10 to 13 atoms): 106 to 320 s each on 4 vCPUs (AMD EPYC).", "search for a reaction's path, with the learned potential OrbMol-v2, 2 runs (29 atoms): 1,334 to 1,592 s each on 16 vCPUs (AMD EPYC).", "ωB97X-D3(BJ) saddle search and vibrations, and single points in four functionals, in PySCF (29 atoms): 5,647 s on 8 vCPUs (AMD EPYC).", "ωB97X-D3(BJ) relaxation of a complex, its vibrations, and single points in four functionals, in PySCF, 2 runs (29 atoms): 2,574 to 4,012 s each on 8 vCPUs (AMD EPYC, Intel Xeon).", "CCSD(T) in a triple-zeta basis, and MP2 in that and a quadruple-zeta one, in PySCF, 2 runs (16 to 19 atoms): 469 to 1,846 s each on 16 vCPUs (AMD EPYC, Intel Xeon).", "CCSD(T) in a triple-zeta basis, and MP2 in that and a quadruple-zeta one, in PySCF (13 atoms): 398 s on 8 vCPUs (AMD EPYC).", "CCSD(T) in a triple-zeta basis, and MP2 in that and a quadruple-zeta one, in PySCF (10 atoms): 158 s on 4 vCPUs (AMD EPYC)."]}